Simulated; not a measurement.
{"series": "Adsorption of BCl3 on β-Si₃N₄(0001)", "what_changes": "how the surface is ended", "about": "These values are gathered from the members' own records, and the series may have further members that aren't given here. A pair of members is compared in the methods that have both. The methods disagree on it if two put it in opposite orders, each by more than any stated margin, and it's otherwise too close to tell if one is within that margin. Signs are counted likewise. A percentage is null where the mean size is within the margin. Agreement between methods doesn't show that they're right.", "quantities": [{"quantity": "adsorption energy, in eV", "methods_and_checks": ["Plane-wave PAW DFT, with one adsorbate in a periodic slab's cell. A learned potential proposed the poses, r²SCAN+rVV10 relaxed the best, and the other functionals took its lowest structure, which they relaxed again on metals and left as it was elsewhere, so another form may be lower in them. Each value is for the lowest structure found in which the adsorbate stays whole, counted from the clean slab and the free adsorbate, and is negative for binding. A member that reacted in every start, or in effect in its lowest structure, is missing. Reactions weren't searched for and no barrier was calculated, so a member with no remark on a lower product may be only metastable too. Members can also differ in their cell, as each one's coverage shows, and unlike surfaces in their slab's thickness and in how fully they're ended."], "members": [{"member": "bare β-Si₃N₄(0001)", "note": "0.7 per nm²; B bonded to the surface's N at 1.51 Å; counted from a metastable form of the clean slab; the search also met a lower product of a reaction, at -4.39 eV in r²SCAN+rVV10; its class is unchecked against measurements", "r²SCAN+rVV10": -1.81, "rev-vdW-DF2": -1.62, "RPBE-D3": -1.42, "HSE06-D3": -2.06, "ωB97M-V": -1.89}, {"member": "β-Si₃N₄(0001) with 6.0 Cl and 6.0 NH per nm²", "note": "0.7 per nm²; no bond to the surface; its class is unchecked against measurements", "r²SCAN+rVV10": -0.28, "rev-vdW-DF2": -0.25, "RPBE-D3": -0.25, "HSE06-D3": -0.34, "ωB97M-V": -0.32}, {"member": "β-Si₃N₄(0001) with 6.0 F and 6.0 NH per nm²", "note": "0.7 per nm²; no bond to the surface; its class is unchecked against measurements", "r²SCAN+rVV10": -0.39, "rev-vdW-DF2": -0.32, "RPBE-D3": -0.32, "HSE06-D3": -0.42, "ωB97M-V": -0.42}, {"member": "β-Si₃N₄(0001) with 6.0 Si–H and 6.0 NH per nm²", "note": "0.7 per nm²; B bonded to the surface's N at 1.66 Å, hydrogen-bonded; its class is unchecked against measurements", "r²SCAN+rVV10": -0.5, "rev-vdW-DF2": -0.52, "RPBE-D3": -0.48, "HSE06-D3": -0.68, "ωB97M-V": -0.64}, {"member": "β-Si₃N₄(0001) with 6.0 NH₂ and 6.0 NH per nm²", "note": "0.7 per nm²; B bonded to the surface's N at 1.57 Å, hydrogen-bonded; its class is unchecked against measurements", "r²SCAN+rVV10": -1.67, "rev-vdW-DF2": -1.53, "RPBE-D3": -1.55, "HSE06-D3": -1.82, "ωB97M-V": -1.73}, {"member": "β-Si₃N₄(0001) with 6.0 OH and 6.0 NH per nm²", "note": "0.7 per nm²; B bonded to the surface's O at 1.41 Å, hydrogen-bonded, with 1 O–H bond of the slab opened; counted from a metastable form of the clean slab; its class is unchecked against measurements", "r²SCAN+rVV10": -1.36, "rev-vdW-DF2": -1.19, "RPBE-D3": -1.03, "HSE06-D3": -1.42, "ωB97M-V": -1.46}], "agreement": {"margin": 0.05, "all methods": {"on_each_member's_sign": {"agree": 6, "disagree": 0}, "on_each_pair's_order": {"agree": 14, "disagree": 1}}, "rev-vdW-DF2 against r²SCAN+rVV10": {"on_each_member's_sign": {"agree": 6, "disagree": 0}, "on_each_pair's_order": {"agree": 15, "disagree": 0}, "mean_difference": 0.0967, "mean_absolute_difference_as_percent_of_the_mean_size": 10.3, "mean_absolute_difference_in_changes_between_members_as_percent_of_their_mean_size": 12.5}, "RPBE-D3 against r²SCAN+rVV10": {"on_each_member's_sign": {"agree": 6, "disagree": 0}, "on_each_pair's_order": {"agree": 14, "disagree": 1}, "mean_difference": 0.16, "mean_absolute_difference_as_percent_of_the_mean_size": 16.0, "mean_absolute_difference_in_changes_between_members_as_percent_of_their_mean_size": 22.7}, "HSE06-D3 against r²SCAN+rVV10": {"on_each_member's_sign": {"agree": 6, "disagree": 0}, "on_each_pair's_order": {"agree": 15, "disagree": 0}, "mean_difference": -0.122, "mean_absolute_difference_as_percent_of_the_mean_size": 12.1, "mean_absolute_difference_in_changes_between_members_as_percent_of_their_mean_size": 12.6}, "ωB97M-V against r²SCAN+rVV10": {"on_each_member's_sign": {"agree": 6, "disagree": 0}, "on_each_pair's_order": {"agree": 15, "disagree": 0}, "mean_difference": -0.075, "mean_absolute_difference_as_percent_of_the_mean_size": 7.5, "mean_absolute_difference_in_changes_between_members_as_percent_of_their_mean_size": 6.1}}}]}